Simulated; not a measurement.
{"formula": "FrAgPaS3", "space_group": "Cmcm", "property": "Bader charges", "method": {"name": "r²SCAN+rVV10, with Bader's analysis of the density", "program": "our DFT code", "known_error": "In our tests on over 100 crystals, our DFT code's and VASP's mean charges of an element differed by 0.01 e in the median, and by about 0.3 e at most, in perchlorates, where our DFT code's match a calculation with all the electrons."}, "notes": ["A Bader charge is not an oxidation state: in a salt it's usually smaller, and in an alloy it also counts how the atoms share the space.", "Our own script averages the atoms' charges, and gives any maximum of the density on a bond between two like atoms of a non-metal or metalloid to those atoms.", "The values leave out spin–orbit coupling.", "The remaining notes are on the crystal's structure and ground state.", "Nearly all the compounds of Fr from which the hull is built are copies of like elements' compounds, so a missing competing phase is likelier than usual.", "Few compounds of Pa have been made, so a missing competing phase is likelier than usual.", "A partly filled 5f shell has several states in r²SCAN, and a calculation can end in one that is up to 0.1 eV per atom above the lowest, with another gap and another ranking of the magnetic orders.", "r²SCAN puts the filled 5f levels of protactinium too high and the empty ones too low, so the real gap may be much wider than r²SCAN's.", "With spin–orbit coupling a gap in r²SCAN+rVV10 is usually too narrow, so it needn't be nearer the real one than the gap without.", "r²SCAN+rVV10 can choose the wrong magnetic order, or give one to a crystal that really has none."], "caution": "The crystal's structure or ground state is in some doubt; see the notes after the results.", "structure": {"cell": {"a": 4.162, "b": 15.401, "c": 10.63}, "sites": [["Fr", "4c", 0, 0.2589, 0.25], ["Ag", "4c", 0, 0.5443, 0.25], ["Pa", "4a", 0, 0, 0], ["S", "4c", 0, 0.9469, 0.25], ["S", "8f", 0, 0.3842, 0.5393]], "relaxed_in": "r²SCAN+rVV10", "starting_structure": "a guess, made by putting other elements into another crystal's structure, with its cell estimated from like compounds, by learned potentials and a fit to DFT's volumes"}, "values": {"mean_charges_e": {"Fr": 0.83, "Ag": 0.28, "Pa": 2.21, "S": -1.1}, "mean_basin_volumes_Å3": {"Fr": 40.5, "Ag": 19.6, "Pa": 20.2, "S": 30.0}}, "ground_state": {"method": "r²SCAN+rVV10", "program": "our DFT code", "energy_above_hull_meV_per_atom": 48, "magnetic_order": "antiferromagnetic"}, "notes_on_the_results": {"notes": ["The remaining notes are on the crystal's structure and ground state.", "The ground state's moments on protactinium are the spins alone, without the orbital moments that spin–orbit coupling brings. The real moments on protactinium, and their order, may be quite different, or they may vanish.", "The ground state's band edges weren't searched for again with spin–orbit coupling, so its gap with that may be too wide."]}, "run_times": {"this_property": ["Our DFT code, r²SCAN+rVV10 single point with Bader charges (24 atoms, 60 k-points, spin-polarised): 9.2 min on 16 vCPUs (AMD EPYC)."]}}